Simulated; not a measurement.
{"formula": "Co4GaS8", "space_group": "F-43m", "property": "a calculation that gave no result", "of": {"calculation": "magnetocrystalline anisotropy", "settings": {"functional": "r2SCAN", "self-consistent": false}}, "method": {"name": "magnetocrystalline anisotropy, for the crystal as relaxed in r²SCAN", "program": "dft"}, "caution": "The crystal's structure or ground state is in some doubt; see the notes after the results.", "structure": {"cell": {"a": 9.529}, "sites": [["Co", "16e", 0.3793, 0.3793, 0.3793], ["Ga", "4a", 0, 0, 0], ["S", "16e", 0.1383, 0.1383, 0.1383], ["S", "16e", 0.6109, 0.6109, 0.6109]], "relaxed_in": "r²SCAN", "starting_structure": "a guess, made by putting other elements into a structure that a learned potential had relaxed, and scaling its cell"}, "ground_state": {"method": "r²SCAN", "program": "dft", "energy_above_hull_meV_per_atom": 42, "magnetic_order": "ferromagnetic", "kind_of_order_is_decided_in_this_method": false}, "notes_on_the_results": {"notes": ["No orbital moments are given, since in r²SCAN the moments shrink to 0.05 μB or less, from 0.12 in the ground state. By its cubic symmetry the crystal has no anisotropy of second order.", "The remaining notes are on the crystal's structure and ground state.", "The magnetic order is undecided, since the lowest states are too close to rank with confidence. DFT often gives a metal weak moments that the real one lacks, so this one's may not be real.", "The ground state's Fermi level lies less than 0.1 eV below a gap of about 0.8 eV, with 1 hole between them for every 13 atoms."]}, "run_times": {"this_calculation": ["r²SCAN single point with force-theorem magnetic anisotropy, 2 runs (13 atoms, 6×6×6 k-mesh, spin-polarised): 1.9 to 2.4 min each on 4 vCPUs (AMD EPYC)."]}}